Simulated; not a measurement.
{"material": "Fm-3m ScSe(100) on Fmmm Rb₂P₃(011)", "family": "metals on semiconductors and insulators", "design": {"substrate": "Rb2P3", "film": "ScSe", "fit": 1}, "method": "One abrupt interface between two stoichiometric slabs in vacuum, at 0 K, with the film strained to the substrate. Indices are on the axes of each space group's standard setting. Each crystal was relaxed beforehand in r²SCAN+rVV10 in VASP. The learned potential PET-MAD ranked its faces and endings, and with D3 chose the arrangement, and but for magnetic metals and some other magnets set the film's thinning and inner displacements and each slab's far face, which DFT holds as they are. r²SCAN+rVV10 in our DFT code (PAW, 480 eV, dipole correction) relaxed up to 6 Å on each side of the interface, and the same atoms of each slab alone, for up to three pairs of endings. The values are those of the pair with the highest work of separation less the cost of its two cuts, which is the potential's less what the bare slabs gain in DFT. Band edges are those of the unstrained bulk crystals in HSE06, plus any spin–orbit shift from r²SCAN in VASP, lined up by the atoms' potentials in each slab's middle, and followed to the interface along any field there.", "check_against_measurements": {"summary": "The barriers were compared with published measurements on 249 pairs, whatever face was measured and with a pair's two barriers related by its measured gap, and were 0.45 eV off for electrons and 0.53 for holes (root mean square), with the largest misses on wide gaps. Their differences between two substrates under one metal beat predicting none, though for electrons only narrowly without the gaps of over 5 eV, but those between two metals on one substrate didn't: they were 0.44 eV off against 0.38, though 70% of those measured at 0.2 eV or more had the right sign. The works were compared with those of 62 pairs, mostly from liquid drops on ceramics or glass and then raised by 28% (the median by which the solid metals' calculated surface energies exceed their liquids' measured surface tensions), and were 0.76 J/m² too high on average, most of all on nitrides, SiC and diamond, and their differences were worse than predicting none (1.04 against 0.54 J/m²). The dipole is unchecked. Where two metals' barriers were calculated to differ by 0.65 eV or more, the measured difference was typically a third of that, so a ranking of metals is the calculation's, and may not hold in real contacts. The 25 electron barriers that were calculated at 0.6 eV or less, with 1.5 eV or more for holes, were 0.5 eV too low on average. About a fifth of the library was added after this comparison: most of its magnets, ordered alloys and semimetals, every crystal of over 24 atoms, and those with Pr, Nd or a noble gas. Eleven electron barriers with those metals, seven of them Cr's, were then 0.77 eV off, or 0.43 without Cr on BN, which was 2.2 eV too low. Three more were stopped unfinished.", "properties": {"electron barrier": {"bar": "missed, with an error in a change of substrate of 0.63 eV, against a bar of 0.40 and 1.31 for predicting no change", "least_change_taken_as_resolved": "0.65 eV"}, "hole barrier": {"bar": "missed, with an error in a change of substrate of 0.80 eV, against a bar of 0.40 and 1.71 for predicting no change", "least_change_taken_as_resolved": "0.8 eV"}}, "failed": {"a barrier's change between two metals on one substrate": "an error of 0.44 eV, against a bar of 0.40 and 0.38 for predicting no change", "work of separation": "an error in a change of 1.04 J/m², against a bar of 0.45 and 0.54 for predicting no change"}}, "known_limit": "Against measurements of liquid metals on crystals with a gap, this method's works of separation did worse than predicting no change. They are those of ideal, clean faces, and can be many times the measured ones, above all on diamond, SiC and nitrides.", "warnings": ["Nothing tests how far the two crystals would react in time, or whether this interface could be grown. Other faces, endings or oxygen contents can give very different values."], "caution": "Some of these results are doubtful; see the notes after them.", "substrate": {"formula": "Rb2P3", "space_group": "Fmmm", "lattice_lengths_A": [8.96, 9.588, 14.57], "face": "(011)", "cells_in_the_ending": 1, "outer_planes_before_relaxing": "Rb, P at 0.6 Å, P₂ at 1.2 Å, Rb₂ at 1.7 Å", "on_the_relaxed_bare_face": "each element's outermost atom lies at a depth of 0.0 Å for Rb and 0.7 Å for P", "hse06_gap_eV": 1.36, "r2scan_rvv10_gap_without_spin_orbit_coupling_eV": 0.94, "spin_orbit_coupling_included": true, "bare_ionisation_energy_eV": 2.54, "bare_electron_affinity_eV": 1.18}, "film": {"formula": "ScSe", "space_group": "Fm-3m", "lattice_lengths_A": [5.454, 5.454, 5.454], "face": "(100)", "cells_in_the_ending": 1, "outer_planes_before_relaxing": "ScSe, ScSe at 2.7 Å", "on_the_relaxed_bare_face": "each element's outermost atom lies at a depth of 0.0 Å for Se and 0.4 Å for Sc", "note": "The lattice lengths are the unstrained crystal's, and the bare levels the strained film's.", "bare_work_function_eV": 2.94}, "fit": "5 cells of ScSe(100) on 1 of Rb₂P₃(011), with [031] along [01-1], in 78.1 Å² and 110 atoms; the film is strained by +3.9% and +1.1% in the plane and −0.5% along its normal", "values": {"electron_barrier_eV": 0.24, "hole_barrier_eV": 1.12, "work_of_separation_J_per_m2": 0.63, "shortest_distance_across_A": 2.61, "interface_dipole_eV": 1.52}, "standard_errors": {"electron_barrier_eV": 0.2, "hole_barrier_eV": 0.2, "interface_dipole_eV": 0.2}, "definitions": {"electron_barrier_eV": "The substrate's conduction edge less the Fermi level.", "hole_barrier_eV": "The Fermi level less the substrate's valence edge.", "work_of_separation_J_per_m2": "The energy to part the interface into two relaxed slabs, with the film still strained.", "shortest_distance_across_A": "The shortest distance between an atom of the substrate and one of the film.", "interface_dipole_eV": "How far joining raises the film's levels against the substrate's, from where a common vacuum level puts them.", "standard_errors": "Rough allowances for tied endings, a field in a slab, charge in r²SCAN's bands or a semimetal's gap on the k-mesh. They aren't statistical, and leave out the method's own error."}, "search": ["the learned potential PET-MAD, with D3's dispersion, relaxed 32 placings of 2 pairs of endings, and has a work of separation of 0.60 J/m² for this one", "Rb₂P₃ ends, before relaxing and in one cell of its face, in Rb, P at 0.6 Å, P₂ at 1.2 Å, Rb₂ at 1.7 Å", "ScSe ends, before relaxing and in one cell of its face, in ScSe, ScSe at 2.7 Å"], "other_endings": ["in the same DFT with Rb₂P₃ ending in Rb, P at 1.1 Å, P₂ at 1.7 Å, Rb₂ at 2.3 Å, which ranks 0.26 J/m² behind: electron barrier 0.60 eV, hole barrier 0.76 eV, dipole +1.28 eV and work of separation 0.34 J/m², with a bare ionisation energy of 2.43 eV for Rb₂P₃ and Sc–P nearest across (its joined cell's furthest atom, of Rb, moved 1.08 Å)"], "bonding": "shortest distance across 2.61 Å (Sc–P, the film's atom first); contacts within 1.17 times their covalent radii and 0.7 Å of both atoms' shortest: Sc–P 5.1 per nm² at 2.61–2.77 Å, Se–Rb 3.8 per nm² at 3.23–3.52 Å", "structure": {"cell_A": [[8.721, 0.0, 0.0], [0.0, 8.96, 0.0], [0.0, 0.0, 50.4]], "symbols": "Rb P P P Rb Rb P P P Rb Rb P P P Rb Rb P P P Rb Rb P P P Rb Rb P P P Rb Rb P P P Rb Rb P P P Rb Rb P P P Rb Rb P P P Rb Rb P P P Rb Rb P P P Rb Sc Se Sc Se Sc Se Sc Se Sc Se Sc Se Sc Se Sc Se Sc Se Sc Se Sc Se Sc Se Sc Se Sc Se Sc Se Sc Se Sc Se Sc Se Sc Se Sc Se Sc Se Sc Se Sc Se Sc Se Sc Se", "substrate_atoms": 60, "positions_from_the_learned_potential_A": [[4.99, 4.49, 7.04], [2.52, 8.96, 7.8], [3.44, 1.82, 8.37], [3.43, 7.13, 8.38], [0.04, 2.09, 9.07], [0.03, 6.87, 9.07], [5.36, 7.11, 9.31], [5.37, 1.84, 9.29], [6.16, 8.95, 10.1], [3.33, 4.48, 10.7], [3.03, 0.0, 11.25], [0.03, 4.48, 11.67], [0.91, 6.34, 12.35], [0.9, 2.63, 12.36], [6.18, 6.72, 12.92], [6.18, 2.24, 12.92], [2.72, 2.63, 13.51], [2.72, 6.33, 13.51], [3.63, 4.48, 14.11], [0.67, 0.0, 14.67], [0.34, 4.48, 15.17], [6.1, 8.96, 15.73], [7.01, 1.85, 16.33], [7.01, 7.11, 16.33], [3.55, 2.24, 16.92], [3.55, 6.72, 16.92], [0.08, 7.11, 17.51], [0.08, 1.85, 17.51], [0.99, 0.0, 18.11], [6.75, 4.48, 18.67], [6.42, 0.0, 19.18], [3.47, 4.48, 19.74], [4.37, 6.33, 20.34], [4.37, 2.63, 20.34], [0.91, 6.72, 20.93], [0.91, 2.24, 20.93], [6.17, 2.63, 21.52], [6.17, 6.33, 21.52], [7.08, 4.48, 22.12], [4.12, 0.0, 22.68], [3.79, 4.48, 23.18], [0.83, 8.96, 23.74], [1.74, 1.85, 24.34], [1.74, 7.11, 24.34], [7.0, 2.24, 24.93], [7.0, 6.72, 24.93], [3.55, 7.1, 25.51], [3.58, 1.85, 25.48], [4.36, 8.95, 26.28], [1.4, 4.44, 26.55], [1.16, 0.1, 27.29], [6.71, 4.71, 27.86], [8.06, 6.36, 28.21], [7.63, 2.77, 28.05], [4.02, 6.41, 28.89], [4.29, 2.54, 28.83], [0.12, 2.49, 29.82], [0.76, 6.13, 29.83], [1.65, 4.09, 29.86], [6.56, 8.96, 29.23], [6.0, 5.42, 43.04], [5.13, 2.73, 43.36], [5.12, 2.73, 40.6], [5.99, 5.42, 40.48], [5.99, 5.43, 37.85], [5.12, 2.74, 37.85], [5.12, 2.71, 35.07], [5.97, 5.41, 35.22], [5.97, 5.4, 32.67], [5.13, 2.72, 32.26], [7.74, 1.84, 43.04], [6.87, 8.11, 43.36], [6.87, 8.11, 40.6], [7.74, 1.84, 40.48], [7.74, 1.84, 37.85], [6.86, 8.11, 37.85], [6.84, 8.08, 35.11], [7.74, 1.81, 35.1], [7.88, 1.98, 32.34], [6.85, 8.09, 32.35], [2.51, 3.63, 43.04], [1.64, 0.94, 43.36], [1.64, 0.94, 40.6], [2.51, 3.63, 40.48], [2.5, 3.63, 37.85], [1.63, 0.95, 37.85], [1.68, 0.95, 35.12], [2.51, 3.64, 35.13], [2.41, 3.7, 32.42], [1.71, 0.9, 32.39], [4.25, 0.05, 43.04], [3.38, 6.32, 43.36], [3.38, 6.32, 40.6], [4.25, 0.04, 40.48], [4.25, 0.05, 37.85], [3.38, 6.32, 37.85], [3.4, 6.34, 35.11], [4.26, 0.04, 35.23], [4.26, 0.04, 32.7], [3.42, 6.35, 32.35], [0.77, 7.21, 43.04], [8.61, 4.53, 43.36], [8.61, 4.53, 40.6], [0.76, 7.21, 40.48], [0.76, 7.22, 37.85], [8.61, 4.53, 37.85], [8.59, 4.52, 35.22], [0.76, 7.22, 35.1], [0.73, 7.09, 32.33], [8.52, 4.55, 32.61]], "relaxed_positions_A": [[4.99, 4.49, 7.04], [2.52, 8.96, 7.8], [3.44, 1.82, 8.37], [3.43, 7.13, 8.38], [0.04, 2.09, 9.07], [0.03, 6.87, 9.07], [5.36, 7.11, 9.31], [5.37, 1.84, 9.29], [6.16, 8.95, 10.1], [3.33, 4.48, 10.7], [3.03, 0.0, 11.25], [0.03, 4.48, 11.67], [0.91, 6.34, 12.35], [0.9, 2.63, 12.36], [6.18, 6.72, 12.92], [6.18, 2.24, 12.92], [2.72, 2.63, 13.51], [2.72, 6.33, 13.51], [3.63, 4.48, 14.11], [0.67, 0.0, 14.67], [0.34, 4.48, 15.17], [6.1, 8.96, 15.73], [7.01, 1.85, 16.33], [7.01, 7.11, 16.33], [3.55, 2.24, 16.92], [3.55, 6.72, 16.92], [0.08, 7.11, 17.51], [0.08, 1.85, 17.51], [0.99, 0.0, 18.11], [6.75, 4.48, 18.67], [6.42, 0.0, 19.18], [3.47, 4.48, 19.74], [4.37, 6.33, 20.34], [4.37, 2.63, 20.34], [0.91, 6.72, 20.93], [0.91, 2.24, 20.93], [6.17, 2.63, 21.52], [6.17, 6.33, 21.52], [7.08, 4.48, 22.12], [4.12, 0.0, 22.68], [3.79, 4.48, 23.18], [0.83, 8.96, 23.74], [1.74, 1.85, 24.34], [1.74, 7.11, 24.34], [7.0, 2.24, 24.93], [7.0, 6.72, 24.93], [3.58, 7.11, 25.45], [3.59, 1.87, 25.44], [4.39, 8.97, 26.2], [1.24, 4.46, 26.59], [1.15, -0.02, 27.28], [6.47, 4.96, 29.29], [7.89, 6.4, 28.41], [7.31, 3.15, 28.37], [3.89, 6.71, 28.81], [4.14, 2.5, 28.75], [0.24, 2.52, 29.65], [0.87, 6.28, 29.74], [1.75, 4.2, 29.75], [6.52, 9.12, 29.17], [6.12, 5.4, 42.9], [5.25, 2.72, 43.22], [5.25, 2.72, 40.46], [6.11, 5.4, 40.34], [6.11, 5.41, 37.7], [5.24, 2.72, 37.7], [5.23, 2.67, 34.88], [6.1, 5.39, 34.93], [6.16, 5.26, 32.02], [5.25, 2.64, 32.08], [7.86, 1.82, 42.9], [6.99, 8.09, 43.22], [6.99, 8.09, 40.46], [7.86, 1.82, 40.34], [7.86, 1.82, 37.7], [6.99, 8.1, 37.7], [6.96, 8.1, 34.93], [7.87, 1.81, 34.96], [8.04, 1.97, 32.19], [6.99, 8.11, 32.2], [2.63, 3.61, 42.9], [1.76, 0.92, 43.22], [1.76, 0.92, 40.46], [2.63, 3.61, 40.34], [2.63, 3.62, 37.7], [1.75, 0.93, 37.7], [1.81, 0.94, 34.93], [2.64, 3.63, 34.98], [2.56, 3.72, 32.27], [1.85, 0.89, 32.18], [4.38, 0.03, 42.9], [3.5, 6.3, 43.22], [3.5, 6.3, 40.46], [4.37, 0.03, 40.34], [4.37, 0.03, 37.7], [3.5, 6.3, 37.7], [3.51, 6.36, 34.94], [4.38, 0.03, 35.09], [4.39, 0.03, 32.56], [3.56, 6.34, 32.21], [0.89, 7.2, 42.9], [8.74, 4.51, 43.22], [8.73, 4.51, 40.46], [0.88, 7.19, 40.34], [0.88, 7.2, 37.7], [8.73, 4.51, 37.7], [8.72, 4.48, 35.06], [0.88, 7.21, 34.98], [0.85, 7.13, 32.21], [8.69, 4.55, 32.47]], "largest_force_eV_per_A": 0.205}, "notes_on_the_results": {"warnings": ["The Fermi level has reached r²SCAN's own conduction band, whose carriers hold it back, so the barriers are less sure. The edges are read just behind the relaxed atoms.", "The joined cell has rearranged, moving an atom of Rb in Rb₂P₃ by 1.9 Å, and another search could end elsewhere."]}, "run_times": ["structure search with the learned potential PET-MAD and D3 (110 atoms): 176 s on 16 vCPUs (AMD EPYC).", "r²SCAN+rVV10 potentials and edges of a bulk crystal in our DFT code (10 atoms): 9 s on 16 vCPUs (Intel Xeon).", "HSE06 band edges of a bulk crystal in our DFT code (10 atoms): 11 s on 16 vCPUs (AMD EPYC).", "r²SCAN+rVV10 relaxation of a slab in our DFT code, 5 runs (50 to 110 atoms): 41 to 1,335 s each on 16 vCPUs (Intel Xeon).", "r²SCAN+rVV10 single point of a slab in our DFT code, 5 runs (50 to 110 atoms): 47 to 693 s each on 16 vCPUs (AMD EPYC, Intel Xeon)."]}